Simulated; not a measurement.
{"series": "Selective deposition: HfCp(NMe₂)₃ [(cyclopentadienyl)tris(dimethylamido)hafnium] on a layer of each inhibitor on amorphous HfO₂ with 6.7 OH per nm²", "what_changes": "the inhibitor", "about": "These values are gathered from the members' own records, and the series may have further members that aren't given here. A pair of members is compared in the methods that have both. The methods disagree on it if two put it in opposite orders, each by more than any stated margin, and it's otherwise too close to tell if one is within that margin. Signs are counted likewise. A percentage is null where the mean size is within the margin. Agreement between methods doesn't show that they're right.", "quantities": [{"quantity": "the whole precursor's adsorption energy on the full layer, in eV", "methods_and_checks": ["Plane-wave PAW DFT on slabs in the DFT code. Learned potentials proposed the structures, r²SCAN+rVV10 converged them, and any other method is a single point on those. Energies have no zero-point terms. Each member has the fastest of its searched reactions, by transition-state theory at 250 °C and 10 Pa, so the sort can change along the series. A product can fall back until its by-product leaves, or until a further step uses it up, which is assumed to take a second. An H atom that splits off an arriving molecule on a metal is assumed not to return. The layer is one packing in a small periodic cell, on an ideal slab, and a missing molecule repeats in every cell. A real layer has a range of gaps, and boundaries and dirt, and can spread aside to make room. A co-reactant can also change it, as by hydrolysing a silane's remaining ligands. So these numbers don't say whether a real film grows. No barrier in a layer has been checked against a measurement. Forty cases on layers were searched again, from another seed and with twice the effort. In r²SCAN+rVV10, 76 bound states moved by 0.06 eV on average (5% of the binding), and three were lower by 0.2 to 0.9 eV. 126 reactions' tops moved by 0.15 eV (13% of their mean distance from the gas's level): 12 were lower by 0.2 to 1.3 eV, and 14 higher by 0.2 to 1.0. So the fastest rate at 250 °C moved over a hundredfold on 17 of 75 faces. Both searches share their potentials and their rules for sites, and can miss the same path. These are calculated steps on ideal slabs, and no forecast of whether or where a film grows, even where the methods agree. A rule that we built on such steps called 22 of 50 published cases of selective deposition rightly (44%), where always saying “no selectivity” gets 25."], "members": [{"member": "BuNH₂ [butylamine]", "r²SCAN+rVV10": -0.84, "rev-vdW-DF2": -0.75, "optB88-vdW": -1.12, "HSE06-D3(BJ)": -0.84, "ωB97M-V": -1.0}, {"member": "BuPO₃H₂ [butylphosphonic acid]", "r²SCAN+rVV10": -0.85, "rev-vdW-DF2": -0.78, "optB88-vdW": -1.14, "HSE06-D3(BJ)": -0.9, "ωB97M-V": -0.98}, {"member": "BuSH [butanethiol]", "r²SCAN+rVV10": -0.84, "rev-vdW-DF2": -0.72, "optB88-vdW": -1.08, "HSE06-D3(BJ)": -0.88, "ωB97M-V": -1.01}, {"member": "CF₃COOH [trifluoroacetic acid]", "r²SCAN+rVV10": -0.76, "rev-vdW-DF2": -0.55, "optB88-vdW": -0.99, "HSE06-D3(BJ)": -0.6, "ωB97M-V": -0.79}, {"member": "EtI [iodoethane]", "r²SCAN+rVV10": -1.05, "rev-vdW-DF2": -0.93, "optB88-vdW": -1.28, "HSE06-D3(BJ)": -1.17, "ωB97M-V": -1.13}, {"member": "EtSH [ethanethiol]", "r²SCAN+rVV10": -0.89, "rev-vdW-DF2": -0.78, "optB88-vdW": -1.14, "HSE06-D3(BJ)": -1.01, "ωB97M-V": -1.04}, {"member": "Hacac [acetylacetone (enol)]", "r²SCAN+rVV10": -0.73, "rev-vdW-DF2": -0.61, "optB88-vdW": -0.99, "HSE06-D3(BJ)": -0.78, "ωB97M-V": -0.88}, {"member": "HexSH [hexanethiol]", "r²SCAN+rVV10": -0.69, "rev-vdW-DF2": -0.64, "optB88-vdW": -0.97, "HSE06-D3(BJ)": -0.71, "ωB97M-V": -0.81}, {"member": "Hhfac [hexafluoroacetylacetone (enol)]", "r²SCAN+rVV10": -0.75, "rev-vdW-DF2": -0.61, "optB88-vdW": -0.98, "HSE06-D3(BJ)": -0.61}, {"member": "IMe [1,3-dimethylimidazol-2-ylidene]", "note": "It binds more strongly beyond a barrier to its entry.", "r²SCAN+rVV10": -1.37, "rev-vdW-DF2": -1.04, "optB88-vdW": -1.37, "HSE06-D3(BJ)": -1.4, "ωB97M-V": -1.43}, {"member": "Si(nBu)(OH)₃ [butyltrihydroxysilane]", "r²SCAN+rVV10": -0.99, "rev-vdW-DF2": -0.89, "optB88-vdW": -1.34, "HSE06-D3(BJ)": -0.98, "ωB97M-V": -1.18}, {"member": "Si(nPr)(OMe)₃ [trimethoxy(propyl)silane]", "r²SCAN+rVV10": -0.72, "rev-vdW-DF2": -0.61, "optB88-vdW": -0.93, "HSE06-D3(BJ)": -0.73, "ωB97M-V": -0.82}, {"member": "SiMe₂(NMe₂)₂ [bis(dimethylamino)dimethylsilane]", "r²SCAN+rVV10": -0.79, "rev-vdW-DF2": -0.61, "optB88-vdW": -1.01, "HSE06-D3(BJ)": -0.9, "ωB97M-V": -0.93}, {"member": "SiMe₂(nBu)(NMe₂) [butyl(dimethylamino)dimethylsilane]", "r²SCAN+rVV10": -0.75, "rev-vdW-DF2": -0.7, "optB88-vdW": -1.07, "HSE06-D3(BJ)": -0.82, "ωB97M-V": -0.88}, {"member": "SiMe₃(NMe₂) [(dimethylamino)trimethylsilane]", "r²SCAN+rVV10": -0.86, "rev-vdW-DF2": -0.72, "optB88-vdW": -1.15, "HSE06-D3(BJ)": -0.96, "ωB97M-V": -1.02}, {"member": "SiPh(OMe)₃ [trimethoxy(phenyl)silane]", "r²SCAN+rVV10": -0.79, "rev-vdW-DF2": -0.72, "optB88-vdW": -1.06, "HSE06-D3(BJ)": -0.84, "ωB97M-V": -0.91}, {"member": "aniline", "r²SCAN+rVV10": -0.73, "rev-vdW-DF2": -0.65, "optB88-vdW": -0.96, "HSE06-D3(BJ)": -0.79, "ωB97M-V": -0.85}, {"member": "hexyne [3-hexyne]", "r²SCAN+rVV10": -0.77, "rev-vdW-DF2": -0.69, "optB88-vdW": -1.02, "HSE06-D3(BJ)": -0.8, "ωB97M-V": -0.88}, {"member": "nPrCOOH [butanoic acid]", "r²SCAN+rVV10": -0.79, "rev-vdW-DF2": -0.64, "optB88-vdW": -1.07, "HSE06-D3(BJ)": -0.77, "ωB97M-V": -0.97}, {"member": "pyrrole", "r²SCAN+rVV10": -1.01, "rev-vdW-DF2": -0.87, "optB88-vdW": -1.27, "HSE06-D3(BJ)": -1.11, "ωB97M-V": -1.18}, {"member": "triazole [1,2,4-triazole]", "r²SCAN+rVV10": -1.0, "rev-vdW-DF2": -0.8, "optB88-vdW": -1.18, "HSE06-D3(BJ)": -0.96, "ωB97M-V": -1.15}]}, {"quantity": "the energy of the fastest reaction's top on the full layer, from the reactants, in eV"}, {"quantity": "the whole precursor's adsorption energy on the layer with one molecule missing, in eV", "methods_and_checks": ["Plane-wave PAW DFT on slabs in the DFT code. Learned potentials proposed the structures, r²SCAN+rVV10 converged them, and any other method is a single point on those. Energies have no zero-point terms. Each member has the fastest of its searched reactions, by transition-state theory at 250 °C and 10 Pa, so the sort can change along the series. A product can fall back until its by-product leaves, or until a further step uses it up, which is assumed to take a second. An H atom that splits off an arriving molecule on a metal is assumed not to return. The layer is one packing in a small periodic cell, on an ideal slab, and a missing molecule repeats in every cell. A real layer has a range of gaps, and boundaries and dirt, and can spread aside to make room. A co-reactant can also change it, as by hydrolysing a silane's remaining ligands. So these numbers don't say whether a real film grows. No barrier in a layer has been checked against a measurement. Forty cases on layers were searched again, from another seed and with twice the effort. In r²SCAN+rVV10, 76 bound states moved by 0.06 eV on average (5% of the binding), and three were lower by 0.2 to 0.9 eV. 126 reactions' tops moved by 0.15 eV (13% of their mean distance from the gas's level): 12 were lower by 0.2 to 1.3 eV, and 14 higher by 0.2 to 1.0. So the fastest rate at 250 °C moved over a hundredfold on 17 of 75 faces. Both searches share their potentials and their rules for sites, and can miss the same path. These are calculated steps on ideal slabs, and no forecast of whether or where a film grows, even where the methods agree. A rule that we built on such steps called 22 of 50 published cases of selective deposition rightly (44%), where always saying “no selectivity” gets 25."], "members": [{"member": "BuNH₂ [butylamine]", "r²SCAN+rVV10": -0.81, "rev-vdW-DF2": -0.72, "optB88-vdW": -1.08, "HSE06-D3(BJ)": -0.85, "ωB97M-V": -0.94}, {"member": "BuPO₃H₂ [butylphosphonic acid]", "rev-vdW-DF2": -1.06, "optB88-vdW": -1.5, "HSE06-D3(BJ)": -1.31, "ωB97M-V": -1.33}, {"member": "BuSH [butanethiol]", "r²SCAN+rVV10": -0.78, "rev-vdW-DF2": -0.75, "optB88-vdW": -1.08, "HSE06-D3(BJ)": -0.9, "ωB97M-V": -0.9}, {"member": "CF₃COOH [trifluoroacetic acid]", "r²SCAN+rVV10": -0.96, "rev-vdW-DF2": -0.66, "optB88-vdW": -1.17, "HSE06-D3(BJ)": -0.82, "ωB97M-V": -1.02}, {"member": "EtI [iodoethane]", "r²SCAN+rVV10": -1.36, "rev-vdW-DF2": -1.13, "optB88-vdW": -1.55, "HSE06-D3(BJ)": -1.62, "ωB97M-V": -1.52}, {"member": "EtSH [ethanethiol]", "r²SCAN+rVV10": -1.21, "rev-vdW-DF2": -1.08, "optB88-vdW": -1.5, "HSE06-D3(BJ)": -1.46, "ωB97M-V": -1.4}, {"member": "Hacac [acetylacetone (enol)]", "r²SCAN+rVV10": -0.74, "rev-vdW-DF2": -0.64, "optB88-vdW": -0.97, "HSE06-D3(BJ)": -0.8, "ωB97M-V": -0.83}, {"member": "HexSH [hexanethiol]", "r²SCAN+rVV10": -0.9, "rev-vdW-DF2": -0.84, "optB88-vdW": -1.26, "HSE06-D3(BJ)": -0.94, "ωB97M-V": -1.07}, {"member": "Hhfac [hexafluoroacetylacetone (enol)]", "r²SCAN+rVV10": -1.02, "rev-vdW-DF2": -0.82, "optB88-vdW": -1.32, "HSE06-D3(BJ)": -1.0}, {"member": "Si(nBu)(OH)₃ [butyltrihydroxysilane]", "r²SCAN+rVV10": -0.93, "rev-vdW-DF2": -0.78, "optB88-vdW": -1.14, "HSE06-D3(BJ)": -0.91, "ωB97M-V": -1.09}, {"member": "Si(nPr)(OMe)₃ [trimethoxy(propyl)silane]", "r²SCAN+rVV10": -1.06, "rev-vdW-DF2": -0.92, "optB88-vdW": -1.33, "HSE06-D3(BJ)": -1.13, "ωB97M-V": -1.18}, {"member": "SiMe₂(NMe₂)₂ [bis(dimethylamino)dimethylsilane]", "r²SCAN+rVV10": -1.43, "rev-vdW-DF2": -1.25, "optB88-vdW": -1.72, "HSE06-D3(BJ)": -1.7, "ωB97M-V": -1.58}, {"member": "SiMe₂(nBu)(NMe₂) [butyl(dimethylamino)dimethylsilane]", "r²SCAN+rVV10": -0.96, "rev-vdW-DF2": -0.85, "optB88-vdW": -1.24, "HSE06-D3(BJ)": -1.03, "ωB97M-V": -1.1}, {"member": "SiMe₃(NMe₂) [(dimethylamino)trimethylsilane]", "r²SCAN+rVV10": -1.13, "rev-vdW-DF2": -0.96, "optB88-vdW": -1.4, "HSE06-D3(BJ)": -1.32, "ωB97M-V": -1.29}, {"member": "SiPh(OMe)₃ [trimethoxy(phenyl)silane]", "r²SCAN+rVV10": -1.1, "rev-vdW-DF2": -0.95, "optB88-vdW": -1.39, "HSE06-D3(BJ)": -1.15, "ωB97M-V": -1.26}, {"member": "aniline", "r²SCAN+rVV10": -0.81, "rev-vdW-DF2": -0.72, "optB88-vdW": -1.07, "HSE06-D3(BJ)": -0.9, "ωB97M-V": -0.94}, {"member": "hexyne [3-hexyne]", "r²SCAN+rVV10": -1.08, "rev-vdW-DF2": -0.98, "optB88-vdW": -1.4, "HSE06-D3(BJ)": -1.23, "ωB97M-V": -1.23}, {"member": "nPrCOOH [butanoic acid]", "r²SCAN+rVV10": -0.98, "rev-vdW-DF2": -0.81, "optB88-vdW": -1.26, "HSE06-D3(BJ)": -0.97, "ωB97M-V": -1.16}, {"member": "pyrrole", "r²SCAN+rVV10": -1.38, "rev-vdW-DF2": -1.23, "optB88-vdW": -1.65, "HSE06-D3(BJ)": -1.6, "ωB97M-V": -1.5}, {"member": "triazole [1,2,4-triazole]", "r²SCAN+rVV10": -1.0, "rev-vdW-DF2": -0.87, "HSE06-D3(BJ)": -1.13, "ωB97M-V": -1.1}]}, {"quantity": "the energy of the fastest reaction's top on the layer with one molecule missing, from the reactants, in eV"}]}